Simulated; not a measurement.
{"material": "Cmcm YGe(010) on Pmn2₁ AgCu₂PS₄(010)", "family": "metals on semiconductors and insulators", "design": {"substrate": "AgCu2PS4", "film": "YGe", "fit": 1}, "method": "One abrupt interface between two stoichiometric slabs in vacuum, at 0 K, with the film strained to the substrate. Indices are on the axes of each space group's standard setting. Each crystal was relaxed beforehand in r²SCAN+rVV10 in VASP. The learned potential PET-MAD ranked its faces and endings, and with D3 chose the arrangement, and but for magnetic metals and some other magnets set the film's thinning and inner displacements and each slab's far face, which DFT holds as they are. r²SCAN+rVV10 in our DFT code (PAW, 480 eV, dipole correction) relaxed up to 6 Å on each side of the interface, and the same atoms of each slab alone, for up to three pairs of endings. The values are those of the pair with the highest work of separation less the cost of its two cuts, which is the potential's less what the bare slabs gain in DFT. Band edges are those of the unstrained bulk crystals in HSE06, plus any spin–orbit shift from r²SCAN in VASP, lined up by the atoms' potentials in each slab's middle, and followed to the interface along any field there.", "check_against_measurements": {"summary": "The barriers were compared with published measurements on 249 pairs, whatever face was measured and with a pair's two barriers related by its measured gap, and were 0.45 eV off for electrons and 0.53 for holes (root mean square), with the largest misses on wide gaps. Their differences between two substrates under one metal beat predicting none, though for electrons only narrowly without the gaps of over 5 eV, but those between two metals on one substrate didn't: they were 0.44 eV off against 0.38, though 70% of those measured at 0.2 eV or more had the right sign. The works were compared with those of 62 pairs, mostly from liquid drops on ceramics or glass and then raised by 28% (the median by which the solid metals' calculated surface energies exceed their liquids' measured surface tensions), and were 0.76 J/m² too high on average, most of all on nitrides, SiC and diamond, and their differences were worse than predicting none (1.04 against 0.54 J/m²). The dipole is unchecked. Where two metals' barriers were calculated to differ by 0.65 eV or more, the measured difference was typically a third of that, so a ranking of metals is the calculation's, and may not hold in real contacts. The 25 electron barriers that were calculated at 0.6 eV or less, with 1.5 eV or more for holes, were 0.5 eV too low on average. About a fifth of the library was added after this comparison: most of its magnets, ordered alloys and semimetals, every crystal of over 24 atoms, and those with Pr, Nd or a noble gas. Eleven electron barriers with those metals, seven of them Cr's, were then 0.77 eV off, or 0.43 without Cr on BN, which was 2.2 eV too low. Three more were stopped unfinished.", "properties": {"electron barrier": {"bar": "missed, with an error in a change of substrate of 0.63 eV, against a bar of 0.40 and 1.31 for predicting no change", "least_change_taken_as_resolved": "0.65 eV"}, "hole barrier": {"bar": "missed, with an error in a change of substrate of 0.80 eV, against a bar of 0.40 and 1.71 for predicting no change", "least_change_taken_as_resolved": "0.8 eV"}}, "failed": {"a barrier's change between two metals on one substrate": "an error of 0.44 eV, against a bar of 0.40 and 0.38 for predicting no change", "work of separation": "an error in a change of 1.04 J/m², against a bar of 0.45 and 0.54 for predicting no change"}}, "known_limit": "Against measurements of liquid metals on crystals with a gap, this method's works of separation did worse than predicting no change. They are those of ideal, clean faces, and can be many times the measured ones, above all on diamond, SiC and nitrides.", "warnings": ["Nothing tests how far the two crystals would react in time, or whether this interface could be grown. Other faces, endings or oxygen contents can give very different values."], "caution": "Some of these results are doubtful; see the notes after them.", "substrate": {"formula": "AgCu2PS4", "space_group": "Pmn2_1", "lattice_lengths_A": [7.581, 6.244, 6.148], "face": "(010)", "cells_in_the_ending": 1, "outer_planes_before_relaxing": "Cu₂S₂, PS at 0.8 Å, AgS at 1.2 Å, AgS at 3.0 Å", "on_the_relaxed_bare_face": "each element's outermost atom lies at a depth of 0.0 Å for S, 0.8 Å for Cu, 0.9 Å for P and 1.2 Å for Ag", "hse06_gap_eV": 2.49, "r2scan_rvv10_gap_without_spin_orbit_coupling_eV": 1.58, "spin_orbit_coupling_included": true, "bare_ionisation_energy_eV": 5.96, "bare_electron_affinity_eV": 3.46}, "film": {"formula": "YGe", "space_group": "Cmcm", "lattice_lengths_A": [4.276, 10.685, 3.942], "face": "(010)", "cells_in_the_ending": 1, "outer_planes_before_relaxing": "Y, Ge at 0.6 Å, Ge at 2.4 Å, Y at 3.0 Å", "on_the_relaxed_bare_face": "each element's outermost atom lies at a depth of 0.0 Å for Y and 0.5 Å for Ge", "note": "The lattice lengths are the unstrained crystal's, and the bare levels the strained film's.", "bare_work_function_eV": 2.7}, "fit": "6 cells of YGe(010) on 2 of AgCu₂PS₄(010), with [001] along [100], in 93.2 Å² and 168 atoms; the film is strained by −3.8% and −4.2% in the plane and +1.4% along its normal", "values": {"electron_barrier_eV": 1.87, "hole_barrier_eV": 0.62, "work_of_separation_J_per_m2": 1.9, "shortest_distance_across_A": 2.38, "interface_dipole_eV": -2.64}, "standard_errors": {"electron_barrier_eV": 0.2, "hole_barrier_eV": 0.2, "interface_dipole_eV": 0.2}, "definitions": {"electron_barrier_eV": "The substrate's conduction edge less the Fermi level.", "hole_barrier_eV": "The Fermi level less the substrate's valence edge.", "work_of_separation_J_per_m2": "The energy to part the interface into two relaxed slabs, with the film still strained.", "shortest_distance_across_A": "The shortest distance between an atom of the substrate and one of the film.", "interface_dipole_eV": "How far joining raises the film's levels against the substrate's, from where a common vacuum level puts them.", "standard_errors": "Rough allowances for tied endings, a field in a slab, charge in r²SCAN's bands or a semimetal's gap on the k-mesh. They aren't statistical, and leave out the method's own error."}, "search": ["the learned potential PET-MAD, with D3's dispersion, relaxed 32 placings of 2 pairs of endings, and has a work of separation of 1.93 J/m² for this one", "AgCu₂PS₄ ends, before relaxing and in one cell of its face, in Cu₂S₂, PS at 0.8 Å, AgS at 1.2 Å, AgS at 3.0 Å", "YGe ends, before relaxing and in one cell of its face, in Y, Ge at 0.6 Å, Ge at 2.4 Å, Y at 3.0 Å"], "other_endings": ["in the same DFT with YGe ending in Ge, Y at 0.6 Å, Y at 3.0 Å, which ranks 1.01 J/m² behind: electron barrier 0.80 eV, hole barrier 1.69 eV, dipole +0.05 eV and work of separation 0.96 J/m², with a bare work function of 4.31 eV for YGe and Ge–S nearest across (its joined cell's furthest atom, of S, moved 1.31 Å; less sure, for a rearranged joined cell and the start of a reaction or of mixing)"], "bonding": "shortest distance across 2.38 Å (Ge–Cu, the film's atom first); contacts within 1.17 times their covalent radii and 0.7 Å of both atoms' shortest: Ge–Cu 2.1 per nm² at 2.38–2.41 Å, Y–S 15.0 per nm² at 2.57–3.18 Å, Y–Cu 7.5 per nm² at 2.94–3.19 Å, Y–P 3.2 per nm² at 3.12–3.28 Å", "structure": {"cell_A": [[0.0, 7.581, 0.0], [-12.296, 0.0, 0.0], [0.0, 0.0, 46.08]], "symbols": "S S Cu Cu S P Ag S S Ag P S Cu Cu S S S S Cu Cu S P Ag S S Ag P S Cu Cu S S S S Cu Cu S P Ag S S Ag P S Cu Cu S S S S Cu Cu S P Ag S S Ag P S Cu Cu S S S S Cu Cu S P Ag S S Ag P S Cu Cu S S S S Cu Cu S P Ag S S Ag P S Cu Cu S S Y Ge Ge Y Y Ge Ge Y Y Ge Ge Y Y Ge Ge Y Y Ge Ge Y Y Ge Ge Y Y Ge Ge Y Y Ge Ge Y Y Ge Ge Y Y Ge Ge Y Y Ge Ge Y Y Ge Ge Y Y Ge Ge Y Y Ge Ge Y Y Ge Ge Y Y Ge Ge Y Y Ge Ge Y Y Ge Ge Y", "substrate_atoms": 96, "positions_from_the_learned_potential_A": [[-0.81, 2.13, 6.6], [-0.81, 5.48, 6.61], [-2.88, 1.99, 7.4], [-2.89, 5.6, 7.4], [-4.13, 3.8, 7.1], [-0.05, 3.8, 7.5], [-6.21, 0.01, 7.84], [-3.68, 0.01, 8.02], [-0.53, 3.79, 9.57], [-3.07, 3.79, 9.57], [-3.1, 0.0, 10.01], [-1.04, 7.58, 10.21], [-6.14, 1.93, 10.74], [-6.14, 5.64, 10.74], [-3.87, 1.7, 10.91], [-3.87, 5.89, 10.91], [-0.79, 2.12, 12.9], [-0.79, 5.47, 12.9], [-3.04, 1.88, 13.05], [-3.04, 5.71, 13.05], [-4.11, 3.79, 13.64], [-0.02, 3.79, 13.85], [-6.14, 0.0, 14.09], [-3.64, 0.0, 14.2], [-0.56, 3.79, 15.85], [-3.06, 3.79, 15.95], [-3.1, 0.0, 16.2], [-1.04, 0.0, 16.4], [-6.12, 1.92, 17.0], [-6.12, 5.67, 17.0], [-3.86, 1.68, 17.14], [-3.86, 5.91, 17.14], [-0.88, 2.15, 19.05], [-0.81, 5.44, 19.17], [-3.18, 1.72, 19.37], [-3.06, 5.64, 19.32], [-4.12, 3.73, 19.82], [-0.08, 3.72, 20.17], [-5.82, 0.01, 20.17], [-3.37, 7.55, 20.81], [-1.33, 5.13, 23.44], [-3.2, 4.46, 21.94], [-3.15, 0.41, 22.91], [-1.14, 1.32, 23.08], [-6.81, 1.46, 23.95], [-7.06, 5.62, 24.03], [-4.59, 1.93, 23.18], [-4.87, 5.49, 23.51], [-6.96, 2.13, 6.6], [-6.96, 5.48, 6.61], [-9.03, 1.99, 7.4], [-9.03, 5.6, 7.4], [-10.28, 3.8, 7.1], [-6.2, 3.8, 7.5], [-0.06, 0.01, 7.84], [-9.83, 0.01, 8.02], [-6.68, 3.79, 9.57], [-9.22, 3.79, 9.57], [-9.24, 0.0, 10.01], [-7.18, 7.58, 10.21], [-12.28, 1.93, 10.74], [-12.29, 5.64, 10.74], [-10.02, 1.7, 10.91], [-10.02, 5.89, 10.91], [-6.93, 2.12, 12.9], [-6.93, 5.47, 12.9], [-9.19, 1.88, 13.05], [-9.19, 5.71, 13.05], [-10.26, 3.79, 13.64], [-6.17, 3.79, 13.85], [-12.28, 0.0, 14.09], [-9.79, 0.0, 14.2], [-6.71, 3.79, 15.85], [-9.21, 3.79, 15.95], [-9.25, 0.0, 16.2], [-7.19, 0.0, 16.4], [-12.27, 1.92, 17.0], [-12.27, 5.67, 17.0], [-10.01, 1.68, 17.14], [-10.01, 5.91, 17.14], [-6.86, 2.12, 19.17], [-6.87, 5.49, 19.16], [-9.08, 1.98, 19.22], [-9.1, 5.74, 19.26], [-10.3, 3.83, 19.66], [-6.21, 3.81, 20.3], [-0.02, 0.03, 20.05], [-9.81, 0.1, 20.23], [-7.55, 3.52, 23.43], [-9.32, 3.81, 21.83], [-9.44, 0.06, 22.24], [-7.42, 7.36, 22.6], [-0.67, 3.38, 22.26], [-0.18, 6.88, 22.62], [-10.24, 1.56, 23.4], [-10.41, 6.03, 23.08], [-1.05, 5.36, 39.48], [-11.29, 7.26, 38.93], [-11.29, 5.36, 37.12], [-1.05, 7.26, 36.48], [-11.29, 5.36, 34.12], [-9.24, 7.26, 33.49], [-1.05, 5.36, 31.71], [-11.29, 7.26, 31.07], [-9.25, 5.36, 28.69], [-11.3, 7.24, 28.06], [-11.31, 5.32, 26.36], [-1.12, 7.21, 25.42], [-9.24, 5.36, 39.48], [-7.2, 7.26, 38.93], [-7.2, 5.36, 37.12], [-9.24, 7.26, 36.48], [-7.2, 5.36, 34.12], [-5.15, 7.26, 33.49], [-9.24, 5.36, 31.71], [-7.2, 7.26, 31.07], [-5.15, 5.36, 28.7], [-7.2, 7.28, 28.12], [-7.21, 5.47, 26.43], [-9.35, 7.29, 25.4], [-5.15, 5.36, 39.48], [-3.1, 7.26, 38.93], [-3.1, 5.36, 37.12], [-5.14, 7.26, 36.48], [-3.1, 5.36, 34.12], [-1.05, 7.26, 33.49], [-5.15, 5.36, 31.71], [-3.1, 7.26, 31.07], [-1.04, 5.37, 28.73], [-3.09, 7.27, 28.11], [-3.08, 5.34, 26.48], [-4.95, 7.27, 25.37], [-1.05, 1.57, 39.48], [-11.29, 3.47, 38.93], [-11.29, 1.57, 37.12], [-1.05, 3.47, 36.48], [-11.29, 1.57, 34.12], [-9.24, 3.47, 33.49], [-1.05, 1.57, 31.71], [-11.29, 3.47, 31.07], [-9.26, 1.58, 28.68], [-11.32, 3.47, 28.09], [-11.35, 1.58, 26.4], [-1.07, 3.44, 25.44], [-9.24, 1.57, 39.48], [-7.2, 3.47, 38.93], [-7.2, 1.57, 37.12], [-9.24, 3.47, 36.48], [-7.2, 1.57, 34.12], [-5.15, 3.47, 33.49], [-9.24, 1.57, 31.71], [-7.2, 3.47, 31.07], [-5.14, 1.58, 28.69], [-7.2, 3.47, 28.0], [-7.18, 1.5, 26.37], [-9.22, 3.43, 25.4], [-5.15, 1.57, 39.48], [-3.1, 3.47, 38.93], [-3.1, 1.57, 37.12], [-5.14, 3.47, 36.48], [-3.1, 1.57, 34.12], [-1.05, 3.47, 33.49], [-5.15, 1.57, 31.71], [-3.1, 3.47, 31.07], [-1.04, 1.56, 28.73], [-3.07, 3.47, 28.15], [-3.08, 1.62, 26.44], [-5.14, 3.56, 25.33]], "relaxed_positions_A": [[-0.81, 2.13, 6.6], [-0.81, 5.48, 6.61], [-2.88, 1.99, 7.4], [-2.89, 5.6, 7.4], [-4.13, 3.8, 7.1], [-0.05, 3.8, 7.5], [-6.21, 0.01, 7.84], [-3.68, 0.01, 8.02], [-0.53, 3.79, 9.57], [-3.07, 3.79, 9.57], [-3.1, 0.0, 10.01], [-1.04, 7.58, 10.21], [-6.14, 1.93, 10.74], [-6.14, 5.64, 10.74], [-3.87, 1.7, 10.91], [-3.87, 5.89, 10.91], [-0.79, 2.12, 12.9], [-0.79, 5.47, 12.9], [-3.04, 1.88, 13.05], [-3.04, 5.71, 13.05], [-4.11, 3.79, 13.64], [-0.02, 3.79, 13.85], [-6.14, 0.0, 14.09], [-3.64, 0.0, 14.2], [-0.56, 3.79, 15.85], [-3.06, 3.79, 15.95], [-3.1, 0.0, 16.2], [-1.04, 0.0, 16.4], [-6.12, 1.92, 17.0], [-6.12, 5.67, 17.0], [-3.86, 1.68, 17.14], [-3.86, 5.91, 17.14], [-0.89, 2.15, 19.05], [-0.81, 5.44, 19.16], [-3.18, 1.71, 19.37], [-3.05, 5.59, 19.25], [-4.1, 3.72, 19.9], [-0.08, 3.72, 20.17], [-5.8, 0.01, 20.16], [-3.34, 7.54, 20.86], [-1.31, 5.13, 23.43], [-3.21, 4.4, 22.04], [-3.15, 0.42, 22.93], [-1.16, 1.35, 23.08], [-6.92, 1.46, 24.04], [-7.12, 5.56, 24.11], [-4.68, 1.85, 23.19], [-4.94, 5.55, 23.49], [-6.96, 2.13, 6.6], [-6.96, 5.48, 6.61], [-9.03, 1.99, 7.4], [-9.03, 5.6, 7.4], [-10.28, 3.8, 7.1], [-6.2, 3.8, 7.5], [-0.06, 0.01, 7.84], [-9.83, 0.01, 8.02], [-6.68, 3.79, 9.57], [-9.22, 3.79, 9.57], [-9.24, 0.0, 10.01], [-7.18, 7.58, 10.21], [-12.28, 1.93, 10.74], [-12.29, 5.64, 10.74], [-10.02, 1.7, 10.91], [-10.02, 5.89, 10.91], [-6.93, 2.12, 12.9], [-6.93, 5.47, 12.9], [-9.19, 1.88, 13.05], [-9.19, 5.71, 13.05], [-10.26, 3.79, 13.64], [-6.17, 3.79, 13.85], [-12.28, 0.0, 14.09], [-9.79, 0.0, 14.2], [-6.71, 3.79, 15.85], [-9.21, 3.79, 15.95], [-9.25, 0.0, 16.2], [-7.19, 0.0, 16.4], [-12.27, 1.92, 17.0], [-12.27, 5.67, 17.0], [-10.01, 1.68, 17.14], [-10.01, 5.91, 17.14], [-6.83, 2.11, 19.18], [-6.84, 5.49, 19.17], [-9.06, 1.99, 19.25], [-9.08, 5.75, 19.27], [-10.32, 3.84, 19.62], [-6.21, 3.8, 20.33], [-0.02, 0.03, 19.96], [-9.81, 0.1, 20.23], [-7.55, 3.5, 23.42], [-9.24, 3.7, 21.73], [-9.51, 0.06, 22.24], [-7.52, 7.33, 22.75], [-0.68, 3.38, 22.25], [-0.23, 6.92, 22.59], [-10.31, 1.59, 23.4], [-10.48, 6.01, 23.03], [-1.05, 5.38, 39.53], [-11.3, 7.27, 38.98], [-11.3, 5.37, 37.17], [-1.05, 7.27, 36.53], [-11.3, 5.37, 34.18], [-9.25, 7.27, 33.54], [-1.05, 5.37, 31.76], [-11.3, 7.27, 31.12], [-9.26, 5.37, 28.76], [-11.3, 7.25, 28.09], [-11.31, 5.34, 26.39], [-1.13, 7.21, 25.4], [-9.25, 5.38, 39.53], [-7.2, 7.27, 38.98], [-7.2, 5.37, 37.17], [-9.25, 7.27, 36.53], [-7.2, 5.37, 34.18], [-5.15, 7.27, 33.54], [-9.25, 5.37, 31.76], [-7.2, 7.27, 31.12], [-5.15, 5.37, 28.77], [-7.2, 7.28, 28.17], [-7.21, 5.48, 26.49], [-9.34, 7.29, 25.35], [-5.15, 5.38, 39.53], [-3.1, 7.27, 38.98], [-3.1, 5.37, 37.17], [-5.15, 7.27, 36.53], [-3.1, 5.37, 34.18], [-1.05, 7.27, 33.54], [-5.15, 5.37, 31.76], [-3.1, 7.27, 31.12], [-1.04, 5.38, 28.79], [-3.1, 7.27, 28.13], [-3.07, 5.33, 26.5], [-4.96, 7.3, 25.38], [-1.05, 1.59, 39.53], [-11.3, 3.48, 38.98], [-11.3, 1.58, 37.17], [-1.05, 3.48, 36.53], [-11.3, 1.58, 34.18], [-9.25, 3.48, 33.54], [-1.05, 1.58, 31.76], [-11.3, 3.48, 31.12], [-9.27, 1.59, 28.75], [-11.31, 3.48, 28.12], [-11.35, 1.57, 26.43], [-1.06, 3.44, 25.41], [-9.25, 1.59, 39.53], [-7.2, 3.48, 38.98], [-7.2, 1.58, 37.17], [-9.25, 3.48, 36.53], [-7.2, 1.58, 34.18], [-5.15, 3.48, 33.54], [-9.25, 1.58, 31.76], [-7.2, 3.48, 31.12], [-5.14, 1.59, 28.77], [-7.2, 3.48, 28.06], [-7.19, 1.52, 26.43], [-9.22, 3.43, 25.42], [-5.15, 1.59, 39.53], [-3.1, 3.48, 38.98], [-3.1, 1.58, 37.17], [-5.15, 3.48, 36.53], [-3.1, 1.58, 34.18], [-1.05, 3.48, 33.54], [-5.15, 1.58, 31.76], [-3.1, 3.48, 31.12], [-1.04, 1.56, 28.78], [-3.08, 3.48, 28.19], [-3.08, 1.64, 26.46], [-5.14, 3.57, 25.29]], "largest_force_eV_per_A": 0.03}, "notes_on_the_results": {"warnings": ["The Fermi level has reached r²SCAN's own valence band, whose carriers hold it back, so the barriers are less sure. The edges are read just behind the relaxed atoms.", "The joined cell has rearranged, moving an atom of S in AgCu₂PS₄ by 2.0 Å, and another search could end elsewhere.", "The crystals have begun to react or mix, and the values include that. These atoms have lost at least half of their shortest bonds to their own crystal, and are bonded to the other: 1 S of AgCu₂PS₄ (from P to Y) and 1 S of AgCu₂PS₄ (from Cu to Y)."]}, "run_times": ["structure search with the learned potential PET-MAD and D3 (168 atoms): 317 s on 16 vCPUs (AMD EPYC).", "r²SCAN+rVV10 potentials and edges of a bulk crystal in our DFT code (16 atoms): 9 s on 16 vCPUs (AMD EPYC).", "HSE06 band edges of a bulk crystal in our DFT code (16 atoms): 15 s on 16 vCPUs (AMD EPYC).", "r²SCAN+rVV10 relaxation of a slab in our DFT code, 2 runs (72 to 168 atoms): 219 to 4,754 s each on 16 vCPUs (Intel Xeon).", "r²SCAN+rVV10 single point of a slab in our DFT code (168 atoms): 2,309 s on 60 vCPUs (Intel Xeon).", "r²SCAN+rVV10 relaxation of a slab in our DFT code, 3 runs (72 to 168 atoms): 49 to 1,068 s each on 16 vCPUs (AMD EPYC, Intel Xeon).", "r²SCAN+rVV10 single point of a slab in our DFT code, 2 runs (72 to 96 atoms): 38 to 73 s each on 16 vCPUs (AMD EPYC).", "r²SCAN+rVV10 single point of a slab in our DFT code (72 atoms): 232 s on 16 vCPUs (AMD EPYC).", "r²SCAN+rVV10 single point of a slab in our DFT code (168 atoms): 383 s on 60 vCPUs (Intel Xeon)."]}